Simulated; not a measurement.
{"formula": "Gd2MgRhO6", "space_group": "P2_1/c", "property": "orbital make-up of the electronic states", "method": {"name": "r²SCAN, with Löwdin's projections of the states", "program": "our DFT code", "known_error": "In our tests on 61 crystals, our DFT code and VASP agreed within 0.05 eV on a centre and 1 point on a share nine times in ten, but another choice of orbitals often changes a share by 10 to 60% of itself, and typically moves a centre by 0.1 eV, or by 0.3 for an early metal's d and 0.7 for a metal's p."}, "notes": ["Our DFT code projects the states on free atoms' orbitals, made orthogonal by Löwdin's method, and our own script averages over energy, so counts and shares are approximate.", "A shell's centre is the mean energy of the middle 80% of its filled states, over all its element's atoms, and its marks are the means around their 10% and 90% points. Its count includes its share of the bonds, so a formally empty shell has one too.", "What a shell has below the lowest energy that is counted, as in the 2s bands of N, O and F, is left out, so its count can be short.", "r²SCAN puts Gd's filled 4f states about 3 eV too high, and its empty ones too low.", "Energies are from the Fermi level, and states are counted down to −12 eV. A shell may have gaps between its marks, so its centre is a mean and needn't be a level. Weight in a distant band can pull a mark far out, and the centre too.", "Densities of states are of both spins, and are converged to about 5%, except beside narrow peaks and in dips. Those at the Fermi level are averaged over about 0.1 eV, so beside a steep edge they take in its tail.", "The rest of the states lies in shells that aren't named, such as most elements' outer s, or in no orbital, as between the atoms. Most metals' empty p shells aren't projected on, so their neighbours' counts and shares take in part of that weight.", "The d shell of Gd is wide enough to take in part of the neighbours' states, so its weight in the filled states and at the Fermi level can be too high.", "These states are calculated without spin–orbit coupling, which would split Gd 4f.", "The remaining notes are on the crystal's structure and ground state.", "Without a U, r²SCAN can turn an insulating oxide or halide with moments into a metal.", "r²SCAN can give a metal moments that are too large, or that the real one lacks, and can choose the wrong order."], "caution": "The crystal's structure or ground state is in some doubt; see the notes after the results.", "values": {"filled_shells": {"Gd 5d": {"electrons_per_atom": 1.2, "centre_eV": -3.77, "lower_mark_eV": -5.7, "upper_mark_eV": -1.6}, "Gd 4f": {"electrons_per_atom": 7.1, "centre_eV": -3.38, "lower_mark_eV": -3.8, "upper_mark_eV": -2.8}, "Rh 4d": {"electrons_per_atom": 7.0, "centre_eV": -3.38, "lower_mark_eV": -5.9, "upper_mark_eV": -0.3}, "O 2p": {"electrons_per_atom": 5.0, "centre_eV": -3.26, "lower_mark_eV": -5.5, "upper_mark_eV": -1.4}}, "states_at_the_fermi_level_per_eV_per_atom": 0.12, "mean_states_per_eV_per_atom_in_ranges_from_the_fermi_level": {"−1.5 to 0 eV": 0.36, "−0.3 to 0 eV": 0.42, "0 to 0.3 eV": 0.21, "0 to 1.5 eV": 0.067}, "shares_at_the_fermi_level_percent": {"Rh 4d": 54, "O 2p": 39, "Gd 5d": 4, "Gd 4f": 1, "the rest": 2}, "states_at_the_fermi_level_per_eV_per_atom_of_its_element": {"Gd 5d": 0.022, "Gd 4f": 0.005, "Rh 4d": 0.67, "O 2p": 0.081}}, "structure": {"cell": {"a": 5.353, "b": 5.666, "c": 9.352, "beta": 125.17}, "sites": [["Gd", "4e", 0.2684, 0.0687, 0.7478], ["Mg", "2a", 0, 0, 0], ["Rh", "2d", 0.5, 0, 0.5], ["O", "4e", 0.1462, 0.0344, 0.2535], ["O", "4e", 0.2495, 0.6973, 0.0562], ["O", "4e", 0.3699, 0.2038, 0.0557]], "relaxed_in": "r²SCAN", "starting_structure": "a guess, made by putting other elements into another crystal's structure, and relaxing or resizing it with learned potentials"}, "ground_state": {"method": "r²SCAN", "program": "our DFT code", "energy_above_hull_meV_per_atom": 2, "magnetic_order": "ferrimagnetic", "kind_of_order_is_decided_in_this_method": false}, "notes_on_the_results": {"notes": ["Within 1.5 eV of the Fermi level the density of states, per eV and atom and averaged over about 0.1 eV, is highest (0.77) at −0.45 eV. It stays above half of that from −0.62 to −0.12 eV. Within 1.5 eV of the Fermi level it is lowest (0.000) at the upper end of that range.", "The remaining notes are on the crystal's structure and ground state.", "The magnetic order is undecided, since the lowest states are too close to rank with confidence.", "The gap depends on the order: in r²SCAN and on the same k-points, another state, with opposed spins and no net moment, has a gap of 0.24 eV.", "The ground state leaves out spin–orbit coupling, which is strong on Rh, and can change or remove the moments, and with them the order and any gap."]}, "run_times": {"this_property": ["Our DFT code, r²SCAN single point with density of states (20 atoms, 245 k-points, 1,296-point k-mesh for the density of states, spin-polarised): 5.3 min on 16 vCPUs (Intel Xeon)."]}}